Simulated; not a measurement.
{"formula": "Li2HP3O9", "space_group": "P1", "property": "orbital make-up of the electronic states", "method": {"name": "r²SCAN, with Löwdin's projections of the states", "program": "our DFT code", "known_error": "In our tests on 61 crystals, our DFT code and VASP agreed within 0.05 eV on a centre and 1 point on a share nine times in ten, but another choice of orbitals often changes a share by 10 to 60% of itself, and typically moves a centre by 0.1 eV, or by 0.3 for an early metal's d and 0.7 for a metal's p."}, "notes": ["Our DFT code projects the states on free atoms' orbitals, made orthogonal by Löwdin's method, and our own script averages over energy, so counts and shares are approximate.", "A shell's centre is the mean energy of the middle 80% of its filled states, over all its element's atoms, and its marks are the means around their 10% and 90% points. Its count includes its share of the bonds, so a formally empty shell has one too.", "What a shell has below the lowest energy that is counted, as in the 2s bands of N, O and F, is left out, so its count can be short.", "Energies are from the valence-band top, and states are counted down to −12 eV. A shell may have gaps between its marks, so its centre is a mean and needn't be a level. Weight in a distant band can pull a mark far out, and the centre too.", "The shares of the highest filled and the lowest empty state are means over any states that are degenerate with them. Those within 0.3 eV can differ, since a flatter band nearby can outweigh that state.", "The remaining notes are on the crystal's structure and ground state.", "The gap in r²SCAN is typically 20 to 30% too narrow, by our tests."], "caution": "Some of these results are doubtful; see the notes after them.", "values": {"filled_shells": {"H 1s": {"electrons_per_atom": 0.4, "centre_eV": -7.48, "lower_mark_eV": -9.6, "upper_mark_eV": -4.5}, "P 3p": {"electrons_per_atom": 1.2, "centre_eV": -5.66, "lower_mark_eV": -10.0, "upper_mark_eV": -1.8}, "O 2p": {"electrons_per_atom": 5.0, "centre_eV": -2.85, "lower_mark_eV": -7.3, "upper_mark_eV": -0.5}}, "shares_within_0.3_eV_of_the_valence_band_top_percent": {"O 2p": 97, "P 3p": 1, "the rest": 2}, "shares_within_0.3_eV_of_the_conduction_band_bottom_percent": {"O 2p": 7, "H 1s": 3, "P 3p": 1, "the rest": 89}, "shares_of_the_highest_filled_state_percent": {"O 2p": 96, "P 3p": 1, "the rest": 2}, "shares_of_the_lowest_empty_state_percent": {"O 2p": 5, "H 1s": 3, "P 3p": 1, "the rest": 92}}, "structure": {"cell": {"a": 6.658, "b": 6.495, "c": 7.367, "alpha": 93.13, "beta": 104.16, "gamma": 90.49}, "sites": [["Li", "1a", 0, 0, 0], ["Li", "1a", 0.1877, 0.259, 0.7112], ["Li", "1a", 0.4858, 0.988, 0.0158], ["Li", "1a", 0.695, 0.249, 0.7036], ["H", "1a", 0.4533, 0.5653, 0.6768], ["H", "1a", 0.7831, 0.683, 0.0428], ["P", "1a", 0.0436, 0.4699, 0.0821], ["P", "1a", 0.1314, 0.7747, 0.6394], ["P", "1a", 0.3437, 0.9957, 0.4017], ["P", "1a", 0.4864, 0.4714, 0.0824], ["P", "1a", 0.6879, 0.7801, 0.6283], ["P", "1a", 0.8224, 0.2521, 0.3149], ["O", "1a", 0.1752, 0.9437, 0.7892], ["O", "1a", 0.1693, 0.848, 0.447], ["O", "1a", 0.2347, 0.5733, 0.6807], ["O", "1a", 0.28, 0.5269, 0.1473], ["O", "1a", 0.2868, 0.022, 0.1968], ["O", "1a", 0.3889, 0.1739, 0.541], ["O", "1a", 0.4535, 0.298, 0.9376], ["O", "1a", 0.5411, 0.8439, 0.4384], ["O", "1a", 0.5723, 0.6744, 0.0448], ["O", "1a", 0.6075, 0.5681, 0.6694], ["O", "1a", 0.6244, 0.399, 0.2769], ["O", "1a", 0.7154, 0.9461, 0.7784], ["O", "1a", 0.7867, 0.0739, 0.1755], ["O", "1a", 0.882, 0.2259, 0.5198], ["O", "1a", 0.8893, 0.7208, 0.5664], ["O", "1a", 0.9422, 0.68, 0.0404], ["O", "1a", 0.987, 0.3083, 0.9274], ["O", "1a", 0.998, 0.4046, 0.2712]], "relaxed_in": "r²SCAN", "starting_structure": "a guess, made by putting other elements into another crystal's structure, and relaxing or resizing it with learned potentials"}, "ground_state": {"method": "r²SCAN", "program": "our DFT code", "energy_above_hull_meV_per_atom": 5, "magnetic_order": "none"}, "notes_on_the_results": {"notes": ["The rest of the states lies in shells that aren't named, such as most elements' outer s, or in no orbital, as between the atoms. At the conduction-band bottom it is so large that the named shells are a poor description. Most metals' empty p shells aren't projected on, so their neighbours' counts and shares take in part of that weight."]}, "run_times": {"this_property": ["Our DFT code, r²SCAN single point with density of states (30 atoms, 4×4×4 k-mesh, 648-point k-mesh for the density of states): 2.8 min on 16 vCPUs (Intel Xeon)."]}}